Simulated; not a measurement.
{"formula": "LaPtGeO", "space_group": "P4/nmm", "property": "Bader charges", "method": {"name": "r²SCAN, with Bader's analysis of the density", "program": "our DFT code", "known_error": "In our tests on over 100 crystals, our DFT code's and VASP's mean charges of an element differed by 0.01 e in the median, and by about 0.3 e at most, in perchlorates, where our DFT code's match a calculation with all the electrons."}, "notes": ["A Bader charge is not an oxidation state: in a salt it's usually smaller, and in an alloy it also counts how the atoms share the space.", "Our own script averages the atoms' charges, and gives any maximum of the density on a bond between two like atoms of a non-metal or metalloid to those atoms.", "Electrons between the atoms, as in an electride, count as an atom's unless the density has a maximum there.", "The values leave out spin–orbit coupling."], "structure": {"origin_choice": 2, "cell": {"a": 4.233, "c": 8.445}, "sites": [["La", "2c", 0.25, 0.25, 0.3647], ["Pt", "2a", 0.75, 0.25, 0], ["Ge", "2c", 0.25, 0.25, 0.8451], ["O", "2b", 0.75, 0.25, 0.5]], "relaxed_in": "r²SCAN", "starting_structure": "a guess, made by putting other elements into another crystal's structure, and relaxing or resizing it with learned potentials"}, "values": {"mean_charges_e": {"La": 2.01, "Pt": -0.8, "Ge": 0.16, "O": -1.36}, "mean_basin_volumes_Å3": {"La": 19.9, "Pt": 22.4, "Ge": 19.6, "O": 13.8}}, "ground_state": {"method": "r²SCAN", "program": "our DFT code", "energy_above_hull_meV_per_atom": 7, "magnetic_order": "none"}, "run_times": {"this_property": ["Our DFT code, r²SCAN single point with Bader charges (8 atoms, 576 k-points): 22 s on 4 vCPUs (AMD EPYC)."]}}